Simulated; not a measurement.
{"formula": "Au2TiTe3", "space_group": "C2/m", "property": "effective masses", "method": {"name": "r²SCAN+rVV10 without spin–orbit coupling or phonons, as the bare bands' conductivity masses, averaged over each edge's carriers at 300 K", "program": "The DFT code and BoltzTraP2 26.3.1", "known_error": "Our tests don't cover masses that fail their checks, or that are from a gap under 0.1 eV."}, "notes": ["The remaining notes are on the crystal's structure and ground state.", "Without spin–orbit coupling, a narrow gap in r²SCAN+rVV10 of a compound of Sb, Te, Hg or Tl can be too wide as well as too narrow."], "caution": "Some of these results are doubtful; see the notes after them.", "values": {"electron_mass_mₑ": null, "hole_mass_mₑ": null}, "structure": {"cell": {"a": 20.279, "b": 4.127, "c": 7.337, "beta": 94.14}, "sites": [["Au", "4i", 0.0457, 0, 0.1565], ["Au", "4i", 0.2947, 0, 0.5498], ["Ti", "4i", 0.3538, 0, 0.9318], ["Te", "4i", 0.0983, 0, 0.8307], ["Te", "4i", 0.2437, 0, 0.1884], ["Te", "4i", 0.4244, 0, 0.6203]], "relaxed_in": "r²SCAN+rVV10", "starting_structure": "a guess, made by putting other elements into another crystal's structure, and relaxing or resizing it with learned potentials"}, "ground_state": {"method": "r²SCAN+rVV10", "program": "dft", "energy_above_hull_meV_per_atom": 67, "magnetic_order": "none"}, "notes_on_the_results": {"notes": ["Carrier masses, by BoltzTraP2 on the DFT code's bands in r²SCAN+rVV10 without spin–orbit coupling, whose gap is 0.08 eV. They are averaged over the carriers in all of a band edge's valleys at 300 K, with one relaxation time. Below, k is in the reciprocal axes of the conventional cell. The figures in these notes are only a guide, and aren't given as values.", "Electrons, whose edge lies at the zone-boundary point k = (1, 0, 0): 0.52 mₑ along b, 1.38 at 17° from [101] and 7.75 at 33° from [10−1], with a harmonic mean of 1.08. Their density-of-states mass, with all bands and valleys, is 3.57 mₑ. At the edge's own wavevector, the next band lies 0.45 eV higher. Among the states within 0.1 eV of the edge, that vertical distance falls to about 0.24 eV.", "Holes, whose edge lies at a point near k = (0, 0.17, 0): 0.24 mₑ along b, 0.34 at 4° from the normal to the ab plane and 0.83 at 4° from a, with a harmonic mean of 0.36. Their density-of-states mass, with all bands and valleys, is 0.90 mₑ. At the edge's own wavevector, the next band lies 0.60 eV lower. Among the states within 0.1 eV of the edge, that vertical distance falls to about 0.06 eV.", "With a gap under 0.1 eV the masses are unsure, since a slight error in the levels could close it, or change a light mass greatly."]}, "run_times": {"this_property": ["r²SCAN+rVV10 single point with band energies, 7 runs (12 atoms, 100 k-points): from 8 s (bands at 1 k-point) to 37 s (bands at 320 k-points) on 16 vCPUs (AMD EPYC), summing to 2.6 min.", "BoltzTraP2, band interpolation and Boltzmann transport (12 atoms, 6 bands, 793 irreducible k-points): 25 s on 4 vCPUs (Intel Xeon).", "Together these used 43 vCPU-minutes."]}}